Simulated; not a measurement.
{"material": "P4/mmm SrNb₄O₆(001) on P2₁/m TiS₃(001)", "family": "metals on semiconductors and insulators", "design": {"substrate": "TiS3", "film": "SrNb4O6", "fit": 1}, "method": "One abrupt interface between two stoichiometric slabs in vacuum, at 0 K, with the film strained to the substrate. Indices are on the axes of each space group's standard setting. Each crystal was relaxed beforehand in r²SCAN+rVV10 in VASP. The learned potential PET-MAD ranked its faces and endings, and with D3 chose the arrangement, and but for magnetic metals and some other magnets set the film's thinning and inner displacements and each slab's far face, which DFT holds as they are. r²SCAN+rVV10 in our DFT code (PAW, 480 eV, dipole correction) relaxed up to 6 Å on each side of the interface, and the same atoms of each slab alone, for up to three pairs of endings. The values are those of the pair with the highest work of separation less the cost of its two cuts, which is the potential's less what the bare slabs gain in DFT. Band edges are those of the unstrained bulk crystals in HSE06, plus any spin–orbit shift from r²SCAN in VASP, lined up by the atoms' potentials in each slab's middle, and followed to the interface along any field there.", "check_against_measurements": {"summary": "The barriers were compared with published measurements on 249 pairs, whatever face was measured and with a pair's two barriers related by its measured gap, and were 0.45 eV off for electrons and 0.53 for holes (root mean square), with the largest misses on wide gaps. Their differences between two substrates under one metal beat predicting none, though for electrons only narrowly without the gaps of over 5 eV, but those between two metals on one substrate didn't: they were 0.44 eV off against 0.38, though 70% of those measured at 0.2 eV or more had the right sign. The works were compared with those of 62 pairs, mostly from liquid drops on ceramics or glass and then raised by 28% (the median by which the solid metals' calculated surface energies exceed their liquids' measured surface tensions), and were 0.76 J/m² too high on average, most of all on nitrides, SiC and diamond, and their differences were worse than predicting none (1.04 against 0.54 J/m²). The dipole is unchecked. Where two metals' barriers were calculated to differ by 0.65 eV or more, the measured difference was typically a third of that, so a ranking of metals is the calculation's, and may not hold in real contacts. The 25 electron barriers that were calculated at 0.6 eV or less, with 1.5 eV or more for holes, were 0.5 eV too low on average. About a fifth of the library was added after this comparison: most of its magnets, ordered alloys and semimetals, every crystal of over 24 atoms, and those with Pr, Nd or a noble gas. Eleven electron barriers with those metals, seven of them Cr's, were then 0.77 eV off, or 0.43 without Cr on BN, which was 2.2 eV too low. Three more were stopped unfinished.", "properties": {"electron barrier": {"bar": "missed, with an error in a change of substrate of 0.63 eV, against a bar of 0.40 and 1.31 for predicting no change", "least_change_taken_as_resolved": "0.65 eV"}, "hole barrier": {"bar": "missed, with an error in a change of substrate of 0.80 eV, against a bar of 0.40 and 1.71 for predicting no change", "least_change_taken_as_resolved": "0.8 eV"}}, "failed": {"a barrier's change between two metals on one substrate": "an error of 0.44 eV, against a bar of 0.40 and 0.38 for predicting no change", "work of separation": "an error in a change of 1.04 J/m², against a bar of 0.45 and 0.54 for predicting no change"}}, "known_limit": "Against measurements of liquid metals on crystals with a gap, this method's works of separation did worse than predicting no change. They are those of ideal, clean faces, and can be many times the measured ones, above all on diamond, SiC and nitrides.", "warnings": ["Nothing tests how far the two crystals would react in time, or whether this interface could be grown. Other faces, endings or oxygen contents can give very different values."], "caution": "Some of these results are doubtful; see the notes after them.", "substrate": {"formula": "TiS3", "space_group": "P2_1/m", "lattice_lengths_A": [4.988, 3.403, 8.81], "face": "(001)", "cells_in_the_ending": 1, "outer_planes_before_relaxing": "S₂, Ti at 1.5 Å, S at 2.4 Å", "on_the_relaxed_bare_face": "each element's outermost atom lies at a depth of 0.0 Å for S and 1.5 Å for Ti", "hse06_gap_eV": 1.09, "r2scan_rvv10_gap_without_spin_orbit_coupling_eV": 0.49, "spin_orbit_coupling_included": false, "bare_ionisation_energy_eV": 5.85, "bare_electron_affinity_eV": 4.76}, "film": {"formula": "SrNb4O6", "space_group": "P4/mmm", "lattice_lengths_A": [4.162, 4.162, 16.19], "face": "(001)", "cells_in_the_ending": 1, "outer_planes_before_relaxing": "SrO, NbO₂ at 2.0 Å", "on_the_relaxed_bare_face": "each element's outermost atom lies at a depth of 0.0 Å for O, 0.3 Å for Sr and 1.9 Å for Nb", "note": "The lattice lengths are the unstrained crystal's, and the bare levels the strained film's.", "bare_work_function_eV": 1.73}, "fit": "5 cells of SrNb₄O₆(001) on 5 of TiS₃(001), with [110] along [1-10], in 84.9 Å² and 230 atoms; the film is strained by +3.0% and −4.9% in the plane and +0.7% along its normal", "values": {"electron_barrier_eV": 0.23, "hole_barrier_eV": 0.86, "work_of_separation_J_per_m2": 1.32, "shortest_distance_across_A": 2.86, "interface_dipole_eV": -3.26}, "standard_errors": {"electron_barrier_eV": 0.2, "hole_barrier_eV": 0.2, "interface_dipole_eV": 0.2}, "definitions": {"electron_barrier_eV": "The substrate's conduction edge less the Fermi level.", "hole_barrier_eV": "The Fermi level less the substrate's valence edge.", "work_of_separation_J_per_m2": "The energy to part the interface into two relaxed slabs, with the film still strained.", "shortest_distance_across_A": "The shortest distance between an atom of the substrate and one of the film.", "interface_dipole_eV": "How far joining raises the film's levels against the substrate's, from where a common vacuum level puts them.", "standard_errors": "Rough allowances for tied endings, a field in a slab, charge in r²SCAN's bands or a semimetal's gap on the k-mesh. They aren't statistical, and leave out the method's own error."}, "search": ["the learned potential PET-MAD, with D3's dispersion, relaxed 32 placings of 2 pairs of endings, and has a work of separation of 1.42 J/m² for this one", "TiS₃ ends, before relaxing and in one cell of its face, in S₂, Ti at 1.5 Å, S at 2.4 Å", "SrNb₄O₆ ends, before relaxing and in one cell of its face, in SrO, NbO₂ at 2.0 Å"], "other_endings": ["in the same DFT with SrNb₄O₆ ending in NbO₂, Nb₂O at 2.2 Å, which ranks 0.50 J/m² behind: electron barrier 0.16 eV, hole barrier 0.93 eV, dipole −2.01 eV and work of separation 0.82 J/m², with a bare work function of 2.91 eV for SrNb₄O₆ and Nb–S nearest across (its joined cell's furthest atom, of S, moved 0.27 Å; less sure, for charge in r²SCAN's own bands)"], "bonding": "shortest distance across 2.86 Å (Sr–S, the film's atom first); contacts within 1.17 times their covalent radii and 0.7 Å of both atoms' shortest: Sr–S 16.5 per nm² at 2.86–3.43 Å", "structure": {"cell_A": [[3.403, 4.988, 0.0], [-10.209, 9.976, 0.0], [0.0, 0.0, 53.76]], "symbols": "S S Ti S S Ti S S S S Ti S S Ti S S S S Ti S S Ti S S S S Ti S S Ti S S S S Ti S S Ti S S S S Ti S S Ti S S S S Ti S S Ti S S S S Ti S S Ti S S S S Ti S S Ti S S S S Ti S S Ti S S S S Ti S S Ti S S S S Ti S S Ti S S S S Ti S S Ti S S S S Ti S S Ti S S S S Ti S S Ti S S O O Nb Nb Nb O Nb O O O Nb Nb Nb O O Sr O Nb O O O Sr O O Nb Nb Nb O Nb O O O Nb Nb Nb O O Sr O Nb O O O Sr O O Nb Nb Nb O Nb O O O Nb Nb Nb O O Sr O Nb O O O Sr O O Nb Nb Nb O Nb O O O Nb Nb Nb O O Sr O Nb O O O Sr O O Nb Nb Nb O Nb O O O Nb Nb Nb O O Sr O Nb O O O Sr", "substrate_atoms": 120, "positions_from_the_learned_potential_A": [[-9.35, 9.86, 6.76], [-5.96, 11.9, 6.76], [-4.25, 10.88, 8.26], [-7.66, 8.39, 9.16], [-5.95, 10.88, 10.02], [-5.96, 13.37, 10.92], [-4.25, 12.34, 12.41], [-7.66, 9.39, 12.44], [-5.96, 11.01, 15.47], [-5.96, 13.04, 15.5], [-4.25, 12.01, 16.99], [-7.66, 9.52, 17.88], [-5.96, 12.01, 18.76], [-9.36, 9.52, 19.66], [-7.66, 8.49, 21.14], [-4.25, 10.52, 21.17], [-5.96, 12.14, 24.21], [-9.36, 9.18, 24.23], [-7.66, 8.16, 25.72], [-4.21, 10.64, 26.67], [-5.95, 13.15, 27.48], [-5.86, 10.6, 28.44], [-7.69, 9.58, 29.85], [-4.21, 11.84, 29.96], [-2.55, 9.86, 6.76], [-2.56, 6.91, 6.76], [-0.85, 5.89, 8.26], [-0.85, 8.39, 9.16], [-2.55, 5.89, 10.02], [-2.55, 8.38, 10.92], [-0.85, 7.36, 12.41], [-4.25, 4.4, 12.44], [-2.55, 6.02, 15.47], [-2.55, 8.05, 15.5], [-0.85, 7.02, 16.99], [-4.25, 4.53, 17.88], [-2.55, 7.02, 18.76], [-2.55, 9.52, 19.66], [-0.85, 8.49, 21.14], [-0.85, 5.53, 21.17], [-2.55, 7.16, 24.21], [-2.55, 9.18, 24.23], [-0.85, 8.16, 25.72], [-0.89, 5.68, 26.63], [-2.52, 8.16, 27.47], [-2.63, 5.75, 28.4], [-4.25, 4.5, 29.93], [-0.76, 6.72, 30.01], [-5.95, 9.86, 6.76], [-5.96, 6.91, 6.76], [-4.25, 5.89, 8.26], [-4.25, 8.39, 9.16], [-5.95, 5.89, 10.02], [-5.96, 8.38, 10.92], [-4.25, 7.36, 12.41], [-4.25, 9.39, 12.44], [-5.96, 6.02, 15.47], [-5.96, 8.05, 15.5], [-4.25, 7.02, 16.99], [-4.25, 9.52, 17.88], [-5.96, 7.02, 18.76], [-5.96, 9.52, 19.66], [-4.25, 8.49, 21.14], [-4.25, 5.53, 21.17], [-5.96, 7.16, 24.21], [-5.96, 9.18, 24.23], [-4.25, 8.16, 25.72], [-4.28, 5.68, 26.66], [-5.97, 8.15, 27.46], [-2.54, 10.66, 28.52], [-4.29, 9.19, 29.78], [-4.23, 7.06, 29.8], [0.86, 4.88, 6.76], [0.84, 1.92, 6.76], [-7.66, 10.88, 8.26], [-7.66, 13.37, 9.16], [-9.36, 10.88, 10.02], [0.85, 3.39, 10.92], [-7.66, 12.34, 12.41], [2.55, 4.4, 12.44], [-9.36, 11.01, 15.47], [0.85, 3.06, 15.5], [-7.66, 12.01, 16.99], [2.55, 4.53, 17.88], [0.85, 2.03, 18.76], [0.85, 4.53, 19.66], [-7.66, 13.48, 21.14], [-7.66, 10.52, 21.17], [0.85, 2.17, 24.21], [0.85, 4.2, 24.23], [-7.66, 13.15, 25.72], [-7.6, 10.65, 26.64], [0.85, 3.17, 27.47], [-9.34, 10.62, 28.32], [2.45, 4.64, 29.85], [-7.64, 11.69, 29.78], [-2.55, 4.88, 6.76], [0.84, 6.91, 6.76], [-0.85, 0.9, 8.26], [-0.85, 3.4, 9.16], [0.85, 5.89, 10.02], [-2.55, 3.39, 10.92], [-0.85, 2.37, 12.41], [-0.85, 4.4, 12.44], [0.85, 6.02, 15.47], [-2.55, 3.06, 15.5], [-0.85, 2.03, 16.99], [-0.85, 4.53, 17.88], [0.85, 7.02, 18.76], [-2.55, 4.53, 19.66], [-0.85, 3.51, 21.14], [2.55, 5.53, 21.17], [0.85, 7.16, 24.21], [-2.55, 4.2, 24.23], [-0.85, 3.17, 25.72], [2.54, 5.66, 26.61], [-2.56, 3.16, 27.48], [0.81, 5.7, 28.34], [-0.94, 4.62, 29.78], [-0.76, 1.71, 29.88], [-0.01, 1.96, 47.0], [-2.39, 3.45, 46.97], [-0.34, 3.96, 46.86], [0.0, 1.95, 44.93], [-2.39, 3.45, 44.95], [1.36, 6.44, 44.75], [-0.34, 3.95, 42.73], [-0.0, 1.95, 42.73], [-2.38, 3.45, 42.73], [1.36, 6.44, 40.67], [0.0, 1.95, 40.59], [-2.38, 3.45, 40.59], [-0.34, 3.95, 38.62], [0.0, 1.95, 38.46], [-2.38, 3.45, 38.46], [1.41, 6.45, 36.6], [-0.47, 3.98, 36.44], [-0.34, 4.01, 34.43], [-0.14, 1.93, 34.6], [-2.37, 3.5, 34.19], [0.15, 3.92, 32.64], [1.44, 6.25, 32.57], [-0.69, 5.95, 47.0], [-3.07, 7.44, 46.97], [-1.02, 7.95, 46.86], [-0.68, 5.94, 44.93], [-3.07, 7.44, 44.95], [-2.72, 5.44, 44.75], [-1.02, 7.94, 42.73], [-0.68, 5.94, 42.73], [-3.06, 7.44, 42.73], [-2.72, 5.45, 40.67], [-0.68, 5.94, 40.59], [-3.06, 7.44, 40.59], [-1.02, 7.94, 38.62], [-0.68, 5.94, 38.46], [-3.06, 7.44, 38.46], [-2.61, 5.49, 36.62], [-0.84, 7.86, 36.47], [-0.91, 8.05, 34.5], [-0.63, 6.01, 34.37], [-3.1, 7.52, 35.0], [-1.66, 8.05, 32.8], [-2.7, 5.86, 32.2], [-5.45, 8.94, 47.0], [-7.83, 10.44, 46.97], [-5.78, 10.94, 46.86], [-5.44, 8.93, 44.93], [-7.83, 10.43, 44.95], [-7.49, 8.44, 44.75], [-5.78, 10.93, 42.73], [-5.45, 8.94, 42.73], [-7.82, 10.43, 42.73], [-7.49, 8.44, 40.67], [-5.44, 8.93, 40.59], [-7.83, 10.44, 40.59], [-5.79, 10.93, 38.62], [-5.44, 8.94, 38.46], [-7.83, 10.43, 38.46], [-7.38, 8.6, 36.61], [-5.82, 10.87, 36.51], [-5.66, 10.99, 34.54], [-5.62, 8.89, 34.67], [-7.91, 10.53, 34.7], [-6.07, 10.81, 32.72], [-7.26, 8.63, 32.6], [-4.77, 4.95, 47.0], [-3.75, 11.43, 46.97], [-5.1, 6.95, 46.86], [-4.76, 4.94, 44.93], [-3.75, 11.43, 44.95], [-3.4, 9.43, 44.75], [-5.1, 6.94, 42.73], [-4.77, 4.95, 42.73], [-3.74, 11.43, 42.73], [-3.4, 9.44, 40.67], [-4.76, 4.94, 40.59], [-3.74, 11.43, 40.59], [-5.1, 6.94, 38.62], [-4.76, 4.95, 38.46], [-3.74, 11.43, 38.46], [-3.26, 9.61, 36.59], [-5.42, 6.88, 36.54], [-4.9, 7.05, 34.66], [-4.58, 5.05, 34.78], [-3.77, 11.23, 34.44], [-5.03, 6.93, 32.78], [-3.05, 9.98, 32.21], [-6.13, 12.93, 47.0], [1.7, 4.45, 46.97], [-9.87, 9.94, 46.86], [-6.12, 12.92, 44.93], [1.7, 4.45, 44.95], [-8.17, 12.43, 44.75], [-9.87, 9.93, 42.73], [-6.13, 12.93, 42.73], [1.7, 4.44, 42.73], [-8.17, 12.43, 40.67], [-6.12, 12.92, 40.59], [1.7, 4.45, 40.59], [-9.87, 9.93, 38.62], [-6.12, 12.93, 38.46], [1.7, 4.45, 38.46], [-8.05, 12.57, 36.56], [-9.91, 9.83, 36.55], [-9.8, 10.03, 34.59], [-6.01, 12.91, 34.64], [1.72, 4.45, 34.73], [-9.91, 9.76, 32.73], [-7.88, 12.63, 32.58]], "relaxed_positions_A": [[-9.35, 9.86, 6.76], [-5.96, 11.9, 6.76], [-4.25, 10.88, 8.26], [-7.66, 8.39, 9.16], [-5.95, 10.88, 10.02], [-5.96, 13.37, 10.92], [-4.25, 12.34, 12.41], [-7.66, 9.39, 12.44], [-5.96, 11.01, 15.47], [-5.96, 13.04, 15.5], [-4.25, 12.01, 16.99], [-7.66, 9.52, 17.88], [-5.96, 12.01, 18.76], [-9.36, 9.52, 19.66], [-7.66, 8.49, 21.14], [-4.25, 10.52, 21.17], [-5.96, 12.14, 24.21], [-9.36, 9.18, 24.23], [-7.66, 8.16, 25.72], [-4.22, 10.64, 26.67], [-5.95, 13.14, 27.49], [-5.87, 10.58, 28.45], [-7.7, 9.57, 29.89], [-4.21, 11.81, 29.95], [-2.55, 9.86, 6.76], [-2.56, 6.91, 6.76], [-0.85, 5.89, 8.26], [-0.85, 8.39, 9.16], [-2.55, 5.89, 10.02], [-2.55, 8.38, 10.92], [-0.85, 7.36, 12.41], [-4.25, 4.4, 12.44], [-2.55, 6.02, 15.47], [-2.55, 8.05, 15.5], [-0.85, 7.02, 16.99], [-4.25, 4.53, 17.88], [-2.55, 7.02, 18.76], [-2.55, 9.52, 19.66], [-0.85, 8.49, 21.14], [-0.85, 5.53, 21.17], [-2.55, 7.16, 24.21], [-2.55, 9.18, 24.23], [-0.85, 8.16, 25.72], [-0.88, 5.68, 26.63], [-2.53, 8.16, 27.48], [-2.61, 5.74, 28.42], [-4.25, 4.47, 29.95], [-0.78, 6.77, 30.0], [-5.95, 9.86, 6.76], [-5.96, 6.91, 6.76], [-4.25, 5.89, 8.26], [-4.25, 8.39, 9.16], [-5.95, 5.89, 10.02], [-5.96, 8.38, 10.92], [-4.25, 7.36, 12.41], [-4.25, 9.39, 12.44], [-5.96, 6.02, 15.47], [-5.96, 8.05, 15.5], [-4.25, 7.02, 16.99], [-4.25, 9.52, 17.88], [-5.96, 7.02, 18.76], [-5.96, 9.52, 19.66], [-4.25, 8.49, 21.14], [-4.25, 5.53, 21.17], [-5.96, 7.16, 24.21], [-5.96, 9.18, 24.23], [-4.25, 8.16, 25.72], [-4.28, 5.67, 26.66], [-5.97, 8.15, 27.48], [-2.54, 10.65, 28.52], [-4.29, 9.2, 29.8], [-4.23, 7.04, 29.82], [0.86, 4.88, 6.76], [0.84, 1.92, 6.76], [-7.66, 10.88, 8.26], [-7.66, 13.37, 9.16], [-9.36, 10.88, 10.02], [0.85, 3.39, 10.92], [-7.66, 12.34, 12.41], [2.55, 4.4, 12.44], [-9.36, 11.01, 15.47], [0.85, 3.06, 15.5], [-7.66, 12.01, 16.99], [2.55, 4.53, 17.88], [0.85, 2.03, 18.76], [0.85, 4.53, 19.66], [-7.66, 13.48, 21.14], [-7.66, 10.52, 21.17], [0.85, 2.17, 24.21], [0.85, 4.2, 24.23], [-7.66, 13.15, 25.72], [-7.62, 10.64, 26.64], [0.84, 3.17, 27.48], [-9.34, 10.62, 28.33], [2.45, 4.64, 29.85], [-7.63, 11.68, 29.8], [-2.55, 4.88, 6.76], [0.84, 6.91, 6.76], [-0.85, 0.9, 8.26], [-0.85, 3.4, 9.16], [0.85, 5.89, 10.02], [-2.55, 3.39, 10.92], [-0.85, 2.37, 12.41], [-0.85, 4.4, 12.44], [0.85, 6.02, 15.47], [-2.55, 3.06, 15.5], [-0.85, 2.03, 16.99], [-0.85, 4.53, 17.88], [0.85, 7.02, 18.76], [-2.55, 4.53, 19.66], [-0.85, 3.51, 21.14], [2.55, 5.53, 21.17], [0.85, 7.16, 24.21], [-2.55, 4.2, 24.23], [-0.85, 3.17, 25.72], [2.54, 5.67, 26.62], [-2.55, 3.17, 27.49], [0.8, 5.71, 28.36], [-0.92, 4.62, 29.82], [-0.77, 1.72, 29.9], [-0.01, 1.97, 47.02], [-2.39, 3.47, 46.99], [-0.34, 3.97, 46.88], [-0.0, 1.96, 44.95], [-2.39, 3.46, 44.97], [1.36, 6.45, 44.77], [-0.35, 3.96, 42.75], [-0.01, 1.97, 42.75], [-2.39, 3.46, 42.75], [1.35, 6.46, 40.69], [-0.01, 1.96, 40.61], [-2.39, 3.46, 40.61], [-0.35, 3.96, 38.64], [-0.0, 1.97, 38.48], [-2.39, 3.46, 38.47], [1.38, 6.43, 36.64], [-0.46, 4.01, 36.49], [-0.33, 4.0, 34.48], [-0.06, 1.96, 34.64], [-2.36, 3.47, 34.24], [0.16, 3.98, 32.69], [1.41, 6.23, 32.58], [-0.69, 5.96, 47.02], [-3.07, 7.46, 46.99], [-1.02, 7.96, 46.88], [-0.68, 5.95, 44.95], [-3.07, 7.45, 44.97], [-2.73, 5.46, 44.77], [-1.03, 7.95, 42.75], [-0.69, 5.96, 42.75], [-3.07, 7.45, 42.75], [-2.73, 5.46, 40.69], [-0.69, 5.95, 40.61], [-3.07, 7.46, 40.61], [-1.03, 7.95, 38.64], [-0.68, 5.96, 38.48], [-3.07, 7.45, 38.47], [-2.65, 5.48, 36.66], [-0.88, 7.92, 36.49], [-0.91, 8.04, 34.52], [-0.65, 6.01, 34.43], [-3.09, 7.52, 34.95], [-1.62, 8.04, 32.8], [-2.7, 5.86, 32.24], [-5.46, 8.95, 47.02], [-7.84, 10.45, 46.99], [-5.79, 10.95, 46.88], [-5.45, 8.94, 44.95], [-7.84, 10.44, 44.97], [-7.49, 8.45, 44.77], [-5.79, 10.94, 42.75], [-5.45, 8.95, 42.75], [-7.83, 10.44, 42.75], [-7.49, 8.45, 40.69], [-5.45, 8.95, 40.61], [-7.83, 10.45, 40.61], [-5.79, 10.94, 38.64], [-5.45, 8.95, 38.48], [-7.83, 10.45, 38.47], [-7.41, 8.58, 36.64], [-5.85, 10.9, 36.54], [-5.67, 10.99, 34.57], [-5.57, 8.91, 34.71], [-7.9, 10.5, 34.65], [-6.0, 10.8, 32.74], [-7.19, 8.63, 32.62], [-4.77, 4.96, 47.02], [-3.75, 11.45, 46.99], [-5.11, 6.96, 46.88], [-4.77, 4.95, 44.95], [-3.75, 11.44, 44.97], [-3.41, 9.45, 44.77], [-5.11, 6.95, 42.75], [-4.77, 4.96, 42.75], [-3.75, 11.44, 42.75], [-3.41, 9.45, 40.69], [-4.77, 4.96, 40.61], [-3.75, 11.45, 40.61], [-5.11, 6.95, 38.64], [-4.77, 4.96, 38.48], [-3.75, 11.44, 38.47], [-3.28, 9.59, 36.63], [-5.36, 6.87, 36.56], [-4.9, 7.04, 34.67], [-4.57, 5.04, 34.72], [-3.77, 11.26, 34.52], [-5.11, 6.96, 32.79], [-3.09, 9.95, 32.3], [-6.14, 12.94, 47.02], [1.69, 4.46, 46.99], [-9.87, 9.95, 46.88], [-6.13, 12.93, 44.95], [1.69, 4.46, 44.97], [-8.17, 12.44, 44.77], [-9.87, 9.95, 42.75], [-6.13, 12.94, 42.75], [1.7, 4.46, 42.75], [-8.17, 12.44, 40.69], [-6.13, 12.94, 40.61], [1.7, 4.46, 40.61], [-9.87, 9.95, 38.64], [-6.13, 12.94, 38.48], [1.7, 4.46, 38.47], [-8.09, 12.54, 36.6], [-9.88, 9.88, 36.57], [-9.82, 10.03, 34.61], [-6.04, 12.92, 34.63], [1.71, 4.48, 34.8], [-10.03, 9.8, 32.75], [-7.92, 12.61, 32.6]], "largest_force_eV_per_A": 0.073}, "notes_on_the_results": {"warnings": ["The Fermi level has reached r²SCAN's own conduction band, whose carriers hold it back, so the barriers are less sure. The edges are read just behind the relaxed atoms."]}, "run_times": ["structure search with the learned potential PET-MAD and D3 (230 atoms): 413 s on 16 vCPUs (AMD EPYC).", "r²SCAN+rVV10 potentials and edges of a bulk crystal in our DFT code (8 atoms): 4 s on 16 vCPUs (AMD EPYC).", "HSE06 band edges of a bulk crystal in our DFT code (8 atoms): 6 s on 16 vCPUs (AMD EPYC).", "r²SCAN+rVV10 relaxation of a slab in our DFT code, 2 runs (120 to 230 atoms): 191 to 1,089 s each on 16 vCPUs (AMD EPYC).", "r²SCAN+rVV10 single point of a slab in our DFT code (230 atoms): 259 s on 60 vCPUs (Intel Xeon).", "r²SCAN+rVV10 single point of a slab in our DFT code (120 atoms): 114 s on 16 vCPUs (AMD EPYC).", "r²SCAN+rVV10 relaxation of a slab in our DFT code, 4 runs (110 to 230 atoms): 611 to 6,138 s each on 16 vCPUs (AMD EPYC).", "r²SCAN+rVV10 single point of a slab in our DFT code, 2 runs (110 atoms): 308 to 552 s each on 16 vCPUs (AMD EPYC).", "r²SCAN+rVV10 single point of a slab in our DFT code (230 atoms): 905 s on 60 vCPUs (Intel Xeon)."]}